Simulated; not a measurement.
{"film": "amorphous InGaZnO₄ (cooled at 3 K/ps)", "defect": "one H in an oxygen vacancy", "series": "Single H atoms in oxygen vacancies in amorphous InGaZnO₄ (cooled at 3 K/ps), from site to site", "method": "Plane-wave PAW DFT in our DFT code, at the one k-point (¼, ¼, ¼) and at the film's own fixed lattice. r²SCAN found the structures, with the middle of a smooth cutoff at 330 eV in the searches and then at 540 eV. HSE06, DD-PBE0 and HISS are single points at those structures, at 510 eV. DD-PBE0 has 1/ε∞ = 0.275 of exact exchange, by the film's calculated ε∞, and HISS is a double range-separated hybrid. An even number of electrons was relaxed without spin, and then tested for a lower magnetic state in r²SCAN, but in the hybrids only at saddles with a narrow gap. \"HSE06, relaxed\" is no single point, but has each structure converged again in HSE06. At each charge DFT relaxed starting structures about the site, and for a full shell that stayed there a learned potential proposed more. The lowest form at the site was taken, which needn't be the lowest in the cell. Where hops were searched, it then settled, step by step, into any lower minimum that it reaches with its electrons kept, either over less than 0.2 eV or, if that minimum is no hop away, by a way no higher than its lowest hop. Values are for the settled form unless they say otherwise. Only forms with the H on metal were searched, and a hydroxyl beside trapped electrons may lie lower. Further electrons count as the defect's if a metal within 4.2 Å of the H has a good share of them, so their trap may be a new bond beside it. Some starts at −1 moved metals or an O by 1 to 3 Å to make room for one, and how fast such a form arises is unknown. The learned potential followed up only the first round of those starts, and only where that gave a new or lower form. A hop moves an O or H by over 1.5 Å to another site, or changes what an H is bonded to. It keeps any trapped electrons at every minimum and saddle on its way, and in r²SCAN has a barrier back of at least 0.15 eV. Its barrier is r²SCAN's highest saddle over the start, with no zero-point energy or correction for images. Where it has several, those within 0.1 eV of that one were tested too, and some lower ones, as where its prefactor is large. Its rate adds the waiting time over any of them that lengthens the wait by a quarter or more in some method. An untested one may still be the slowest. A rate is along that one way, and counts no time in any minimum but the start. A hop's end may fall further. A single hop may be undone, so these aren't the activation energies of diffusion. Climbing-image nudged elastic bands (NEBs) ran towards the likeliest neighbouring minima. A saddle was sought at each hump, and any that converged was relaxed down both sides, until saddles, or NEBs with no hump, joined the two ends, or a few rounds had run. The lowest hops found are given, with each sort of end in turn. Rates are from harmonic transition-state theory with quantum modes and no thermal expansion, times Skodje and Truhlar's tunnelling factor for a parabolic barrier. A prefactor is one saddle's rate divided by exp(−barrier/kT), so it includes the zero-point energy, which the barrier leaves out. Every method's rate has r²SCAN's prefactor, in which any other mode within 15 cm⁻¹ of zero counts as 15. The modes are the whole cell's, at the lower cutoff. Structures and charges are r²SCAN's. In, Ga and Zn count as bonded to O within 2.65, 2.35 and 2.5 Å, and to H within 2.45, 2.2 and 2.25. A bond to O is broken or made if it passes that by 0.15 Å on both sides. Coordinates are in Å from the O, the vacant site, the H or the middle of two H.", "film's_making": "The film is modelled by 8 cubic, periodic and stoichiometric cells of 168 atoms, with no surface and no hydrogen of their own. A learned potential cooled each from a melt, at 3 K/ps from 1,900 to 700 K, at no pressure. r²SCAN relaxed the cells to zero pressure, though a cube keeps a shear stress of about 1 GPa, and aged them: it put a vacancy (neutral, and +2) or a proton at each O, or a hydride beside each metal atom, relaxed, undid that and relaxed again, and kept any form that was over 0.04 eV lower with no O–O or metal–metal bond. A wider search can still find lower ones. A sputtered or ALD film isn't made so, and its structure may differ.", "known_errors": "At 34 sites r²SCAN's search was repeated with twice the effort and another seed. Of their 50 lowest barriers, 37 stayed within 0.05 eV. The rest moved by a median of 24%, and three several-fold, mostly as the defect began in another form. At the full cutoff and with opposite finite differences, 12 hops' r²SCAN prefactors moved by 0.08 of a decade (root mean square; 20%), but the harmonic approximation itself wasn't tested. Converged again in cells eight times as large, in r²SCAN at the lower cutoff, 61 barriers moved by 0.10 eV (root mean square; 12% of their mean), and most where the defect rearranges the film widely. Nine more had saddles whose filled level lay over r²SCAN's conduction edge or within 0.3 eV of it, and at least four of those ionised. Even with their electrons kept at the defect, the nine fell by 25% on average (17% in HSE06 at those structures), and two by over 75%. At the same structures, 31 r²SCAN barriers differed in VASP by 0.05 eV (root mean square; 6%). Against the RPA at the same structures, 36 barriers of defects with H were on average 12% lower in r²SCAN, and 7 to 8% in HSE06 and DD-PBE0, while HISS's scattered by 12%. For 24 of bare vacancies, the root mean square difference was 5% in HSE06 and DD-PBE0, 10% in r²SCAN and 14% in HISS.", "lab_check": "We found no measured barrier or rate that is known to be this defect's, so these values are unchecked. Models of films' anneals and transistors' drift that were built on like calculations have missed their tests against measurements.", "cell": {"atoms": "In24 Ga24 Zn24 O96", "side_Å": 12.86, "film's_density_g/cm³": 5.88}, "site": "cell 1, site 120 (InGaZn2), an O that was chosen at random, apart from its cell's others", "charges": [{"charge": "+1", "start": {"vacant_O_site_in_the_perfect_film": {"its_metals_(and_how_many_O_each_has)": "Ga at 1.85 Å (4 O), Zn at 1.97 Å (4 O), Zn at 2.14 Å (5 O), In at 2.21 Å (5 O)", "Bader_charge_e": -1.3, "electron's_potential_energy_over_the_mean_at_O_eV": -0.38}, "hydrogen_is": "H on metal", "hydrogen": [{"nearest_O_Å": 2.705, "its_metals": "Zn at 1.64 Å (3 O), In at 2.06 Å (4 O)", "Bader_charge_e": -0.44}]}, "search": "54 relaxations at neighbouring places, 29 NEBs and 36 saddles", "hops": [{"hop": "from H on metal to a hydroxyl", "saddles_on_the_way": 2, "H_moves_Å": [2.42], "film's_change": {"furthest_move": "Ga by 1.57 Å", "move_over_0.5_Å": "1 Ga, 2 O and 1 In", "bonds_broken": "2 Ga–O", "bonds_made": "2 In–O and 1 Zn–O"}, "saddle": {"its_unstable_mode_moves_most": "H", "hydrogen": [{"nearest_O_Å": 1.4, "next_O_Å": 2.36, "between_those_O_Å": 2.85, "nearest_O's_metals": "Zn at 2.02 Å (4 O), In at 2.05 Å (4 O), In at 2.17 Å (6 O)", "its_metals": "Zn at 1.86 Å (3 O), Ga at 1.90 Å (3 O)", "Bader_charge_e": -0.01}], "atoms_within_3.5_Å_of_the_moving_H_xyz": "H 0.00 0.00 0.00; O 1.05 -0.18 0.91; Zn -1.67 0.64 0.51; Ga -0.79 -0.82 -1.52; O -0.32 -2.30 -0.42; In 2.04 1.41 0.08; O -0.95 1.30 2.35; O -2.37 -0.93 1.48; In 1.71 -2.25 0.83; Zn 0.74 0.37 2.83; O 0.24 -1.71 -2.81; O -2.45 -0.61 -2.36", "imaginary_wavenumber_cm⁻¹": 1257}, "end": {"hydrogen_is": "a hydroxyl", "hydrogen": [{"nearest_O_Å": 0.978, "next_O_Å": 2.0, "between_those_O_Å": 2.67, "nearest_O's_metals": "Zn at 1.99 Å (4 O), In at 2.16 Å (6 O), In at 2.23 Å (4 O)", "Bader_charge_e": 0.59}], "trapped_electrons": {"of_the_highest_filled_level": "Ga with 3 O has 16% (and gains 0.64 e), In with 4 O has 10% (and gains 0.34 e), Zn with 4 O has 10% (and gains 0.24 e)", "closest_of_those_metals": "Ga–Zn at 2.78 Å, against 2.96 in the perfect film"}}, "end_over_the_start_eV": {"r²SCAN": 0.36, "HSE06": 0.48, "DD-PBE0": 0.54, "HISS": 0.88, "HSE06, relaxed": 0.48}, "barrier_eV": {"r²SCAN": 1.33, "HSE06": 1.58, "DD-PBE0": 1.65, "HISS": 1.98, "HSE06, relaxed": 1.57}, "barrier's_range_across_methods": {"eV": 0.65, "percent_of_their_mean": 40}, "zero-point_change_eV": -0.14, "rates": {"100 °C": {"prefactor_THz": 47000.0, "log10_of_the_rate_per_second": {"r²SCAN": -1.3, "HSE06": -4.6, "DD-PBE0": -5.6, "HISS": -10.0, "HSE06, relaxed": -4.5}, "range_in_decades": 8.7, "H's_rate_over_D's": 3.5}, "250 °C": {"prefactor_THz": 13000.0, "log10_of_the_rate_per_second": {"r²SCAN": 3.3, "HSE06": 0.9, "DD-PBE0": 0.2, "HISS": -2.9, "HSE06, relaxed": 1.0}, "range_in_decades": 6.2, "H's_rate_over_D's": 2.1}, "400 °C": {"prefactor_THz": 7700.0, "log10_of_the_rate_per_second": {"r²SCAN": 5.9, "HSE06": 4.1, "DD-PBE0": 3.5, "HISS": 1.1, "HSE06, relaxed": 4.1}, "range_in_decades": 4.8, "H's_rate_over_D's": 1.7}}, "notes": ["Its prefactor is unusually large, as the modes are much softer at the saddle. The harmonic rate may be too high, or another of its saddles may limit it."]}, {"hop": "from H on metal to a hydroxyl", "saddles_on_the_way": 3, "H_moves_Å": [3.01], "film's_change": {"furthest_move": "Ga by 1.34 Å", "move_over_0.5_Å": "2 Ga, 7 O, 2 In and 1 Zn", "bonds_broken": "2 Ga–O and 1 Zn–O", "bonds_made": "4 In–O, 1 Ga–O and 1 Zn–O"}, "saddle": {"its_unstable_mode_moves_most": "H", "hydrogen": [{"nearest_O_Å": 1.386, "next_O_Å": 2.59, "between_those_O_Å": 2.95, "nearest_O's_metals": "Ga at 1.90 Å (4 O), Zn at 2.11 Å (4 O), In at 2.24 Å (6 O)", "its_metals": "Ga at 1.73 Å (3 O), Zn at 2.12 Å (4 O)", "Bader_charge_e": 0.0}], "atoms_within_3.5_Å_of_the_moving_H_xyz": "H 0.00 0.00 0.00; O 0.72 0.31 -1.15; Ga -1.04 -1.30 0.49; Zn -0.13 2.08 -0.38; Ga 0.96 -1.46 -1.78; O -0.18 -2.47 -0.74; In 1.59 1.00 2.30; O 1.28 2.56 0.90; O -2.04 2.25 -0.13; O -2.82 -1.16 -0.23; O -0.62 -2.62 1.79; Zn -1.34 0.17 2.97; O 0.67 -0.56 3.24; Zn -3.31 0.74 0.31; O 3.22 0.45 1.16", "imaginary_wavenumber_cm⁻¹": 1204}, "end": {"hydrogen_is": "a hydroxyl", "hydrogen": [{"nearest_O_Å": 1.017, "next_O_Å": 1.62, "between_those_O_Å": 2.63, "nearest_O's_metals": "Ga at 1.94 Å (4 O), Zn at 2.15 Å (4 O), In at 2.26 Å (6 O)", "Bader_charge_e": 0.62}], "trapped_electrons": {"of_the_highest_filled_level": "Ga with 3 O has 22% (and gains 0.72 e), Zn with 3 O has 16% (and gains 0.39 e)", "closest_of_those_metals": "Ga–Zn at 2.42 Å, against 2.96 in the perfect film"}}, "end_over_the_start_eV": {"r²SCAN": 0.13, "HSE06": 0.26, "DD-PBE0": 0.32, "HISS": 0.58, "HSE06, relaxed": 0.26}, "barrier_eV": {"r²SCAN": 1.5, "HSE06": 1.8, "DD-PBE0": 1.89, "HISS": 2.28, "HSE06, relaxed": 1.81}, "barrier's_range_across_methods": {"eV": 0.78, "percent_of_their_mean": 42}, "zero-point_change_eV": -0.17, "rates": {"100 °C": {"prefactor_THz": 15000.0, "log10_of_the_rate_per_second": {"r²SCAN": -4.1, "HSE06": -8.2, "DD-PBE0": -9.3, "HISS": -14.5, "HSE06, relaxed": -8.3}, "range_in_decades": 10.5, "H's_rate_over_D's": 3.2}, "250 °C": {"prefactor_THz": 3900.0, "log10_of_the_rate_per_second": {"r²SCAN": 1.2, "HSE06": -1.8, "DD-PBE0": -2.6, "HISS": -6.3, "HSE06, relaxed": -1.8}, "range_in_decades": 7.5, "H's_rate_over_D's": 2.0}, "400 °C": {"prefactor_THz": 2300.0, "log10_of_the_rate_per_second": {"r²SCAN": 4.1, "HSE06": 1.9, "DD-PBE0": 1.2, "HISS": -1.7, "HSE06, relaxed": 1.8}, "range_in_decades": 5.8, "H's_rate_over_D's": 1.7}}, "notes": ["Its prefactor is unusually large, as the modes are much softer at the saddle. The harmonic rate may be too high, or another of its saddles may limit it."]}, {"hop": "H moves among the metals", "saddles_on_the_way": 3, "H_moves_Å": [4.12], "film's_change": {"furthest_move": "O by 0.56 Å", "move_over_0.5_Å": "1 O", "bonds_made": "1 Zn–O"}, "saddle": {"its_unstable_mode_moves_most": "H", "hydrogen": [{"nearest_O_Å": 2.443, "its_metals": "Zn at 1.66 Å (4 O), Zn at 2.23 Å (3 O)", "Bader_charge_e": -0.42}], "atoms_within_3.5_Å_of_the_moving_H_xyz": "H 0.00 0.00 0.00; Zn 0.60 1.10 -1.09; Zn 1.66 0.62 1.36; O 0.66 2.19 0.86; In -1.36 1.76 1.39; O 1.68 -0.29 -2.09; O -2.05 -0.43 1.81; Zn -1.11 -2.17 1.42; O 1.33 -0.95 2.33; O 0.36 -2.88 0.45; O -0.76 1.14 -2.60; O -2.39 2.05 -0.41; Zn -2.57 0.69 -1.93; Ga 2.47 -1.81 -1.66", "imaginary_wavenumber_cm⁻¹": 154}, "end": {"hydrogen_is": "H on metal", "hydrogen": [{"nearest_O_Å": 2.505, "its_metals": "Zn at 1.78 Å (4 O), In at 1.96 Å (5 O)", "Bader_charge_e": -0.44}]}, "end_over_the_start_eV": {"r²SCAN": 1.46, "HSE06": 1.5, "DD-PBE0": 1.52, "HISS": 1.64}, "barrier_eV": {"r²SCAN": 1.78, "HSE06": 1.84, "DD-PBE0": 1.85, "HISS": 1.93, "HSE06, relaxed": 1.84}, "barrier's_range_across_methods": {"eV": 0.14, "percent_of_their_mean": 8}, "zero-point_change_eV": -0.04, "rates": {"100 °C": {"prefactor_THz": 42.0, "log10_of_the_rate_per_second": {"r²SCAN": -10.5, "HSE06": -11.2, "DD-PBE0": -11.4, "HISS": -12.4, "HSE06, relaxed": -11.2}, "range_in_decades": 1.9, "H's_rate_over_D's": 1.3}, "250 °C": {"prefactor_THz": 38.0, "log10_of_the_rate_per_second": {"r²SCAN": -3.6, "HSE06": -4.1, "DD-PBE0": -4.3, "HISS": -5.0, "HSE06, relaxed": -4.1}, "range_in_decades": 1.4, "H's_rate_over_D's": 1.2}, "400 °C": {"prefactor_THz": 37.0, "log10_of_the_rate_per_second": {"r²SCAN": 0.2, "HSE06": -0.2, "DD-PBE0": -0.3, "HISS": -0.8, "HSE06, relaxed": -0.2}, "range_in_decades": 1.1, "H's_rate_over_D's": 1.2}}, "notes": ["At the end, relaxing in HSE06 led to another structure, with a move of 0.7 Å, so that has no value."]}]}], "note_on_the_runs": "A run of rough relaxations has up to four, with the time of all and the steps of the longest.", "run_times": ["rough r²SCAN relaxations of a search, in our DFT code, 18 runs (168 atoms): 318 to 599 s each on 8 vCPUs (AMD EPYC).", "rough r²SCAN bands, with their saddles and descents, in our DFT code, 29 runs (168 atoms): 175 to 2,519 s each on 8 vCPUs (AMD EPYC).", "r²SCAN saddle search and single point, in our DFT code, 3 runs (168 atoms): 229 to 269 s each on 8 vCPUs (AMD EPYC).", "single points in HSE06, DD-PBE0, HISS, with the search for lower states, in our DFT code, 6 runs (168 atoms): 38 to 48 s each on one H200.", "HSE06 saddle search and single point, in our DFT code, 3 runs (168 atoms): 27 to 31 s each on one H200.", "r²SCAN relaxation and single point, in our DFT code, 3 runs (168 atoms): 177 to 280 s each on 8 vCPUs (AMD EPYC).", "HSE06 relaxation and single point, in our DFT code, 3 runs (168 atoms): 21 to 43 s each on one H200.", "the whole cell's rough r²SCAN force constants, by finite differences, in our DFT code, 4 runs (168 atoms): 164 to 196 s each on one H200."]}